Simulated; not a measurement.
{"reaction": "Si(OCH3)3(CH2CH2CH3) + SiH3OH → Si(OCH3)2(OSiH3)(CH2CH2CH3) + CH3OH", "site": "SiH3OH stands for a lone silanol, in its smallest model. The surface is silica.", "what": "Exchange. It breaks Si–O and H–O, and makes Si–O and H–O.", "about": "In area-selective deposition, unwanted growth often starts at a few sites or flaws of the surface that should stay bare. This is one first reaction at such a site, of a precursor, a fragment of one, an inhibitor, a co-reactant or a by-product. The second reactant is a small molecule that stands for one site of a surface, and its other groups only cap the bonds that would go on into the solid. It's free in the gas, so it lacks the solid's stiffness, crowding and neighbouring sites, and a cap that bends round and binds can set a value or a trend. Each molecule is taken as a monomer, though some dimerise, as many of Al's do. The entropies and rates are those of two free molecules, so they don't give a chance of sticking to a surface. The reaction was listed by rule, so the same pair may react faster in another way, and its molecules may never have been made. A complex may be held by a cap, and needn't be the lowest. Formulas show which atoms were joined at the start, and no multiple bonds.", "method": {"program": "PySCF 2.15.1, in Gaussian basis sets with density fitting. Elements beyond Kr have scalar-relativistic core potentials, and lighter ones no relativity.", "search": "The learned potential OrbMol-v2 searched each molecule's shapes, conformers and spins. It sought the path from random guesses with the bonds half made, and by drawing the free molecules together, and followed each saddle down on both sides. Isomers of one complex are taken to interconvert freely.", "structures": "The lowest few forms of each molecule and the lowest path's saddles were relaxed in ωB97X-D3(BJ), in def2-TZVP with def2-SVP on C and H. So were that path's intermediates, and the reactants' complex and the deepest one where the potential binds them by over 34 kJ/mol, in one whole spin. That functional also gave the harmonic vibrations (by finite differences), the dipoles, the Mayer bond orders and the Hirshfeld charges, whose free atoms are spherical, spin-restricted Hartree–Fock ones.", "energies": "Single points on those structures in def2-TZVPD, with no counterpoise correction. ωB97M-V is the main method, and each molecule has the spin that is lowest in it. Open shells are unrestricted, and so is a singlet saddle, pair's complex or molecule with a partly filled d shell, where ωB97X-D3(BJ) finds that lower. Those states were tested for stability only in that functional, from which the others start. The d⁰ molecules of Cr, Ru and Os were tested too, unless a doubt says otherwise, but are taken as open shells only where all four functionals prefer that by 8 kJ/mol or more, since exact exchange favours it. Other singlet molecules are restricted and untested. r²SCAN has no exact exchange, and usually puts barriers too low. Spin–orbit coupling is left out, but for the levels of free O, OH and halogen atoms, which are from separate first-order PBE0 runs in our DFT code.", "thermal_terms": "Ideal gases at 1 bar, of rigid rotors with unscaled harmonic vibrations, each in one conformer. The entropy of modes under about 100 cm⁻¹ is damped by Grimme's formula. All the methods share these terms.", "rates": "Transition-state theory from the free reactants over each saddle, with Eckart's tunnelling. That is in series with their meeting, as hard spheres 5 Å across, and with the products' parting, by detailed balance with such a meeting (or for a single product, with its falling apart at kT/h). They're forward rates, in the limit of high pressure, with any complex in a steady state. An error of 10 kJ/mol changes one eightfold at 300 °C. The shared entropies' error can be tenfold too, and isn't in the spread."}, "known_errors": ["Against measurements on small molecules, ωB97M-V missed three of our five marks. Its reaction enthalpies are off by 7 kJ/mol on average (8%) in 27 cases with no transition metal, which passed, and by 20 (24%) in 14 with one, which missed. Its 16 rates of abstraction are off threefold on average, which passed. Its 12 other rates are off twentyfold, and their changes between like cases by 106%, which missed. The worst are its only two of transition metals: Ti(NMe2)4 with NH3 is ten million times too slow, for no known reason, and Fe(CO)4 with H2, which changes spin, 20,000 times too fast. Its 20 activation energies are off by 7 kJ/mol (42%), which missed. In that order CCSD(T), which lacks that Ti case, is off by 6%, 16%, elevenfold, eightfold and 21%. Four more cases have no calculated rate. Nearly all the rates are of silanes and germanes, and none is of Mo, W, Ru, Rh or Ir, nor of an exchange between centres, a silylation, an addition to an oxo or a transfer of O.", "In 47 random cases with a rate, most of them small, a separate search from other random starts gave one over ten times higher in 1 (2%), by 300,000 times, and over ten times lower in 2.", "DFT refines only the potential's lowest saddle for a stage, unless that fails. ", "No site's model was checked against a measurement on a surface. So a small difference between two sites may be chance."], "molecules": {"Si(OCH3)3(CH2CH2CH3)": {"spin": "singlet", "reacting_bonds": ["Si–O 1.64 Å, order 1.21"], "charges_e": ["Si +0.51"], "dipole_D": 1.36, "symmetry_number": 1}, "SiH3OH": {"spin": "singlet", "reacting_bonds": ["H–O 0.96 Å, order 0.94"], "dipole_D": 1.35, "symmetry_number": 1}, "Si(OCH3)2(OSiH3)(CH2CH2CH3)": {"spin": "singlet", "reacting_bonds": ["Si–O 1.63 Å, order 1.15"], "charges_e": ["Si +0.52"], "dipole_D": 1.49, "symmetry_number": 1}, "CH3OH": {"spin": "singlet", "reacting_bonds": ["H–O 0.96 Å, order 0.98"], "dipole_D": 1.78, "symmetry_number": 1}}, "reaction_enthalpy_at_298_K_kJ_mol": {"ωB97M-V": -20.9, "PW6B95-D3(BJ)": -21.6, "PBE0-D3(BJ)": -22.4, "r²SCAN-D4": -21.2, "range": "1.5 kJ/mol, 7% of their mean size", "signs": "agree"}, "of_which_zero_point_kJ_mol": 1.9, "reaction_entropy_at_298_K_J_mol_K": -4.7, "ωB97M-V_reaction_free_energy_at_1_bar_kJ_mol": {"100 °C": -18.9, "200 °C": -18.0, "300 °C": -17.0, "400 °C": -16.0}, "paths": [{"whole_spin": "singlet", "tries": 224, "path": "The lowest found. A lower one may exist.", "stages": [{"saddle_between": "the reactants' complex and the products' complex, by descents on the potential, whose saddle is like this one", "imaginary_mode_cm-1": "778i", "enthalpy_over_the_free_reactants_at_298_K_kJ_mol": {"ωB97M-V": 71.4, "PW6B95-D3(BJ)": 72.5, "PBE0-D3(BJ)": 68.5, "r²SCAN-D4": 64.0, "range": "8.5 kJ/mol, 12% of their mean size", "signs": "agree"}, "of_which_zero_point_kJ_mol": 1.1, "entropy_at_298_K_J_mol_K": -200.8, "parting": ["Si–O 1.83 Å, order 0.75", "H–O 1.27 Å, order 0.36"], "forming": ["Si–O 1.94 Å, order 0.66", "H–O 1.14 Å, order 0.56"], "charge_on_the_first_reactants_atoms_e": 0.09, "structure_Å": "C 0.00 0.00 0.00; H -0.93 0.58 0.14; H 0.80 0.71 -0.26; H 0.26 -0.46 0.97; C -0.17 -1.05 -1.10; H 0.76 -1.63 -1.20; H -0.95 -1.77 -0.79; C -0.53 -0.44 -2.46; H -1.46 0.15 -2.37; H 0.26 0.26 -2.76; Si -0.72 -1.68 -3.84; O -0.44 -3.42 -3.36; C -1.00 -4.50 -4.13; H -0.62 -4.46 -5.16; H -0.71 -5.45 -3.66; H -2.09 -4.39 -4.14; O -2.39 -1.90 -3.93; C -3.19 -2.16 -2.80; H -4.22 -2.34 -3.12; H -2.84 -3.05 -2.24; H -3.19 -1.30 -2.10; O -0.51 -1.25 -5.42; C -1.52 -0.84 -6.32; H -1.03 -0.50 -7.25; H -2.12 -0.02 -5.91; H -2.21 -1.67 -6.56; O 1.19 -2.01 -3.82; H 0.64 -3.13 -3.55; Si 2.24 -1.52 -4.99; H 2.05 -2.23 -6.28; H 2.14 -0.05 -5.20; H 3.61 -1.83 -4.51"}], "lowest_complexes_found": [{"what": "the reactants' complex", "enthalpy_over_the_free_reactants_at_298_K_kJ_mol": {"ωB97M-V": -33.3, "PW6B95-D3(BJ)": -31.4, "PBE0-D3(BJ)": -33.4, "r²SCAN-D4": -33.9, "range": "2.5 kJ/mol, 8% of their mean size", "signs": "agree"}, "entropy_at_298_K_J_mol_K": -164.4, "parting": ["Si–O 1.65 Å, order 1.10", "H–O 0.97 Å, order 0.91"], "forming": ["Si–O 3.66 Å, order 0.00", "H–O 1.86 Å, order 0.04"], "charge_on_the_first_reactants_atoms_e": 0.13}]}], "rates": {"°C": [100, 200, 300, 400], "log10_rate_constant_cm3_per_molecule_and_s": {"ωB97M-V": [-26.7, -24.5, -23.0, -21.9], "PW6B95-D3(BJ)": [-26.9, -24.6, -23.1, -22.0], "PBE0-D3(BJ)": [-26.3, -24.2, -22.7, -21.7], "r²SCAN-D4": [-25.7, -23.7, -22.3, -21.3], "range": [1.2, 0.9, 0.8, 0.7]}, "ωB97M-V_log10_chance_per_collision": [-17.3, -15.1, -13.6, -12.6], "ωB97M-V_limited_at_300_°C_by": "a saddle", "ωB97M-V_tunnelling_factor_at_the_highest_saddle": [1.5, 1.3, 1.2, 1.1]}, "run_times": ["search over shapes, conformers and spins, with the learned potential OrbMol-v2, 2 runs (26 atoms): 118 to 119 s each on 16 vCPUs (AMD EPYC, Intel Xeon).", "ωB97X-D3(BJ) relaxations and vibrations, and single points in four functionals, in PySCF (26 atoms): 1,726 s on 8 vCPUs (AMD EPYC).", "search over shapes, conformers and spins, with the learned potential OrbMol-v2, 2 runs (6 atoms): 12 to 14 s each on 4 vCPUs (AMD EPYC).", "ωB97X-D3(BJ) relaxations and vibrations, and single points in four functionals, in PySCF, 2 runs (6 atoms): 31 to 55 s each on 4 vCPUs (AMD EPYC).", "ωB97X-D3(BJ) relaxations and vibrations, and single points in four functionals, in PySCF (26 atoms): 1,413 s on 16 vCPUs (AMD EPYC).", "search for a reaction's path, with the learned potential OrbMol-v2, 2 runs (32 atoms): 836 to 1,540 s each on 16 vCPUs (AMD EPYC, Intel Xeon).", "ωB97X-D3(BJ) saddle search and vibrations, and single points in four functionals, in PySCF (32 atoms): 5,209 s on 16 vCPUs (AMD EPYC).", "ωB97X-D3(BJ) relaxation of a complex, its vibrations, and single points in four functionals, in PySCF (32 atoms): 3,934 s on 16 vCPUs (AMD EPYC)."]}